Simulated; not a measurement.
{"formula": "KAc(SO4)2", "space_group": "P-1", "property": "orbital make-up of the electronic states", "method": {"name": "r²SCAN, with Löwdin's projections of the states", "program": "our DFT code", "known_error": "In our tests on 61 crystals, our DFT code and VASP agreed within 0.05 eV on a centre and 1 point on a share nine times in ten, but another choice of orbitals often changes a share by 10 to 60% of itself, and typically moves a centre by 0.1 eV, or by 0.3 for an early metal's d and 0.7 for a metal's p."}, "notes": ["Our DFT code projects the states on free atoms' orbitals, made orthogonal by Löwdin's method, and our own script averages over energy, so counts and shares are approximate.", "A shell's centre is the mean energy of the middle 80% of its filled states, over all its element's atoms, and its marks are the means around their 10% and 90% points. Its count includes its share of the bonds, so a formally empty shell has one too.", "What a shell has below the lowest energy that is counted, as in the 2s bands of N, O and F, is left out, so its count can be short.", "Energies are from the valence-band top, and states are counted down to −12 eV, or −17 for K 3p. A shell may have gaps between its marks, so its centre is a mean and needn't be a level. Weight in a distant band can pull a mark far out, and the centre too.", "The shares of the highest filled and the lowest empty state are means over any states that are degenerate with them. Those within 0.3 eV can differ, since a flatter band nearby can outweigh that state.", "The d shell of Ac is wide enough to take in part of the neighbours' states, so its weight in the filled states can be too high.", "The f shell of Ac is empty in the free atom, so its count is mixed in from other states, and its weight in the filled states depends much on the projection.", "The values leave out spin–orbit coupling.", "The remaining notes are on the crystal's structure and ground state.", "The gap in r²SCAN is typically 20 to 30% too narrow, by our tests."], "caution": "Some of these results are doubtful; see the notes after them.", "values": {"filled_shells": {"K 3p": {"electrons_per_atom": 6.0, "centre_eV": -10.42, "lower_mark_eV": -10.5, "upper_mark_eV": -10.3}, "Ac 6d": {"electrons_per_atom": 1.0, "centre_eV": -3.89, "lower_mark_eV": -7.5, "upper_mark_eV": -0.7}, "Ac 5f": {"electrons_per_atom": 0.4, "centre_eV": -3.09, "lower_mark_eV": -6.8, "upper_mark_eV": -0.4}, "S 3p": {"electrons_per_atom": 1.2, "centre_eV": -5.9, "lower_mark_eV": -6.3, "upper_mark_eV": -4.6}, "O 2p": {"electrons_per_atom": 4.8, "centre_eV": -2.59, "lower_mark_eV": -6.3, "upper_mark_eV": -0.3}}, "shares_within_0.3_eV_of_the_valence_band_top_percent": {"O 2p": 98, "the rest": 1}, "shares_within_0.3_eV_of_the_conduction_band_bottom_percent": {"Ac 6d": 12, "O 2p": 5, "S 3p": 3, "Ac 5f": 2, "the rest": 79}, "shares_of_the_highest_filled_state_percent": {"O 2p": 99, "the rest": 1}, "shares_of_the_lowest_empty_state_percent": {"Ac 6d": 4, "O 2p": 3, "Ac 5f": 2, "S 3p": 1, "the rest": 89}}, "structure": {"cell": {"a": 5.453, "b": 7.109, "c": 8.637, "alpha": 87.51, "beta": 88.43, "gamma": 90.16}, "sites": [["K", "2i", 0.2516, 0.1556, 0.3183], ["Ac", "2i", 0.2022, 0.3266, 0.8037], ["S", "2i", 0.2622, 0.6804, 0.4322], ["S", "2i", 0.2654, 0.8098, 0.9486], ["O", "2i", 0.0428, 0.8039, 0.4236], ["O", "2i", 0.0779, 0.6635, 0.9142], ["O", "2i", 0.1864, 0.8888, 0.0967], ["O", "2i", 0.2479, 0.5493, 0.3029], ["O", "2i", 0.2636, 0.5802, 0.5846], ["O", "2i", 0.2814, 0.9548, 0.8223], ["O", "2i", 0.488, 0.7955, 0.4094], ["O", "2i", 0.4936, 0.285, 0.0373]], "relaxed_in": "r²SCAN", "starting_structure": "a guess, made by putting other elements into another crystal's structure, and relaxing or resizing it with learned potentials"}, "ground_state": {"method": "r²SCAN", "program": "our DFT code", "energy_above_hull_meV_per_atom": 0, "magnetic_order": "none"}, "notes_on_the_results": {"notes": ["The highest energy at which K 3p holds most of the states is −10.34 eV, and the next band begins 1.25 eV above that.", "The rest of the states lies in shells that aren't named, such as most elements' outer s, or in no orbital, as between the atoms. At the conduction-band bottom it is so large that the named shells are a poor description. Most metals' empty p shells aren't projected on, so their neighbours' counts and shares take in part of that weight."]}, "run_times": {"this_property": ["Our DFT code, r²SCAN single point with density of states (24 atoms, 60 k-points, 560-point k-mesh for the density of states): 3.5 min on 16 vCPUs (Intel Xeon)."]}}